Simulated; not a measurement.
{"formula": "Ca2AtCl3", "space_group": "C2/m", "property": "Bader charges", "method": {"name": "r²SCAN+rVV10, with Bader's analysis of the density", "program": "our DFT code", "known_error": "In our tests on over 100 crystals, our DFT code's and VASP's mean charges of an element differed by 0.01 e in the median, and by about 0.3 e at most, in perchlorates, where our DFT code's match a calculation with all the electrons."}, "notes": ["A Bader charge is not an oxidation state: in a salt it's usually smaller, and in an alloy it also counts how the atoms share the space.", "Our own script averages the atoms' charges, and gives any maximum of the density on a bond between two like atoms of a non-metal or metalloid to those atoms.", "The values leave out spin–orbit coupling.", "The remaining notes are on the crystal's structure and ground state.", "Nearly all the compounds of At from which the hull is built are copies of like elements' compounds, so a missing competing phase is likelier than usual.", "Spin–orbit coupling, left out unless a result names it, is strong in At. In our r²SCAN tests it raised four astatides' formation energies by 0.2 eV per At atom, lowered KAtF₄'s by as much, and narrowed the astatides' gaps by up to 0.9 eV.", "The gap of a halide in r²SCAN+rVV10 is typically 25 to 35% too narrow, by our tests.", "With spin–orbit coupling a gap in r²SCAN+rVV10 is usually too narrow, so it needn't be nearer the real one than the gap without."], "structure": {"cell": {"a": 14.814, "b": 4.214, "c": 14.409, "beta": 119.91}, "sites": [["Ca", "4i", 0.255, 0, 0.1262], ["Ca", "4i", 0.2473, 0, 0.6193], ["At", "4i", 0.0935, 0, 0.2125], ["Cl", "4i", 0.1447, 0, 0.7334], ["Cl", "4i", 0.3576, 0, 0.5103], ["Cl", "4i", 0.352, 0, 0.0081]], "relaxed_in": "r²SCAN+rVV10", "starting_structure": "a guess, made by putting other elements into another crystal's structure, with its cell estimated from like compounds, by learned potentials and a fit to DFT's volumes"}, "values": {"mean_charges_e": {"Ca": 1.57, "At": -0.7, "Cl": -0.82}, "mean_basin_volumes_Å3": {"Ca": 13.7, "At": 54.7, "Cl": 35.7}}, "ground_state": {"method": "r²SCAN+rVV10", "program": "our DFT code", "energy_above_hull_meV_per_atom": 45, "magnetic_order": "none"}, "notes_on_the_results": {"notes": ["The basins leave out 3% of the cell, where the density is under 0.001 electrons per bohr³."]}, "run_times": {"this_property": ["Our DFT code, r²SCAN+rVV10 single point with Bader charges (12 atoms, 108 k-points): 13 s on 16 vCPUs (Intel Xeon)."]}}